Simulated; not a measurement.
{"series": "Wet etching by F⁻, with 1 further water molecule: Si–OSi(OH)₃, with OH or F on the centre", "what_changes": "the number of F groups on the centre", "about": "These values are gathered from the members' own records, and the series may have further members that aren't given here. A pair of members is compared in the methods that have both. The methods disagree on it if two put it in opposite orders, each by more than any stated margin, and it's otherwise too close to tell if one is within that margin. Signs are counted likewise. A percentage is null where the mean size is within the margin. Agreement between methods doesn't show that they're right.", "quantities": [{"quantity": "the free-energy barrier at 25 °C, in kJ/mol, as the largest rise from the separate reactants, their complex or an intermediate", "methods_and_checks": ["Each cluster is a free molecule, whose name gives the bond that breaks after a dash, or as atoms 1 and 2 of its SMILES, and one step's rate isn't a film's etch rate. The functionals' values are def2-TZVPD single points by PySCF 2.15.1, in SMD water unless another continuum is named, on B3LYP-D4's structures, which a learned potential proposed, and with B3LYP-D4's vibrations. Any CCSD(T) is Psi4 1.11's DLPNO, with MP2's correction to the basis limit and ωB97M-V's solvation. The separate reactants are the cluster alone, and the etchant with its waters, each at 1 mol/L but for water, which is pure. Every method's barrier is along the path whose top is the lowest found by ωB97M-V, though it may start from a minimum beside that path, and every method's highest free energy is on that same path, which needn't be the lowest by the other methods. These calculations missed their check against measurements. ωB97M-V's barriers are 13 kJ/mol (17%) off on average for molecules in water, and order 49 of 53 clearly different pairs rightly, but its differences are about as far off as the measured ones are large. Against films' etch rates it's 27 kJ/mol (30%) off for Si, Ge and their compounds, and 44 (54%) too low for metals' oxides. It orders only 24 of 35 clear pairs of films rightly, and wrongly makes nitride faster than silica in dilute HF, and Ge slower than Si in H₂O₂.", "The continuum alone hydrates a small ion too weakly, so with few waters the separate reactants lie too high, by tens of kJ/mol where there are none, and the levels above them are too low. The barrier can still be much higher, with so little water to carry a proton or hydrate the group that leaves."], "members": [{"member": "Si(OH)₃–OSi(OH)₃", "note": "Associative.", "ωB97M-V": 47.4, "PBE0-D3(BJ)": 52.8, "r²SCAN-D4": 50.6, "LC-ωPBE-D3(BJ)": 52.0, "CCSD(T)": 43.9, "ωB97M-V in C-PCM": 50.1}, {"member": "Si(OH)₂F–OSi(OH)₃", "note": "Associative.", "ωB97M-V": 66.8, "PBE0-D3(BJ)": 65.4, "r²SCAN-D4": 61.8, "LC-ωPBE-D3(BJ)": 69.8, "CCSD(T)": 65.6, "ωB97M-V in C-PCM": 66.5}, {"member": "SiF₃–OSi(OH)₃", "note": "Associative.", "ωB97M-V": 70.4, "PBE0-D3(BJ)": 71.7, "r²SCAN-D4": 64.3, "LC-ωPBE-D3(BJ)": 68.8, "CCSD(T)": 81.0, "ωB97M-V in C-PCM": 70.4}], "agreement": {"margin": 4.0, "all methods": {"on_each_member's_sign": {"agree": 3, "disagree": 0}, "on_each_pair's_order": {"agree": 2, "disagree": 0, "too_close_to_tell": 1}}, "PBE0-D3(BJ) against ωB97M-V": {"on_each_member's_sign": {"agree": 3, "disagree": 0}, "on_each_pair's_order": {"agree": 2, "disagree": 0, "too_close_to_tell": 1}, "mean_difference": 1.77, "mean_absolute_difference_as_percent_of_the_mean_size": 4.4, "mean_absolute_difference_in_changes_between_members_as_percent_of_their_mean_size": 29.6}, "r²SCAN-D4 against ωB97M-V": {"on_each_member's_sign": {"agree": 3, "disagree": 0}, "on_each_pair's_order": {"agree": 2, "disagree": 0, "too_close_to_tell": 1}, "mean_difference": -2.63, "mean_absolute_difference_as_percent_of_the_mean_size": 7.7, "mean_absolute_difference_in_changes_between_members_as_percent_of_their_mean_size": 40.4}, "LC-ωPBE-D3(BJ) against ωB97M-V": {"on_each_member's_sign": {"agree": 3, "disagree": 0}, "on_each_pair's_order": {"agree": 2, "disagree": 0, "too_close_to_tell": 1}, "mean_difference": 2.0, "mean_absolute_difference_as_percent_of_the_mean_size": 5.0, "mean_absolute_difference_in_changes_between_members_as_percent_of_their_mean_size": 27.0}, "CCSD(T) against ωB97M-V": {"on_each_member's_sign": {"agree": 3, "disagree": 0}, "on_each_pair's_order": {"agree": 2, "disagree": 0, "too_close_to_tell": 1}, "mean_difference": 1.97, "mean_absolute_difference_as_percent_of_the_mean_size": 8.3, "mean_absolute_difference_in_changes_between_members_as_percent_of_their_mean_size": 61.3}, "ωB97M-V in C-PCM against ωB97M-V": {"on_each_member's_sign": {"agree": 3, "disagree": 0}, "on_each_pair's_order": {"agree": 2, "disagree": 0, "too_close_to_tell": 1}, "mean_difference": 0.8, "mean_absolute_difference_as_percent_of_the_mean_size": 1.6, "mean_absolute_difference_in_changes_between_members_as_percent_of_their_mean_size": 13.0}}}, {"quantity": "the path's highest free energy above the separate reactants at 25 °C, in kJ/mol", "methods_and_checks": ["Each cluster is a free molecule, whose name gives the bond that breaks after a dash, or as atoms 1 and 2 of its SMILES, and one step's rate isn't a film's etch rate. The functionals' values are def2-TZVPD single points by PySCF 2.15.1, in SMD water unless another continuum is named, on B3LYP-D4's structures, which a learned potential proposed, and with B3LYP-D4's vibrations. Any CCSD(T) is Psi4 1.11's DLPNO, with MP2's correction to the basis limit and ωB97M-V's solvation. The separate reactants are the cluster alone, and the etchant with its waters, each at 1 mol/L but for water, which is pure. Every method's barrier is along the path whose top is the lowest found by ωB97M-V, though it may start from a minimum beside that path, and every method's highest free energy is on that same path, which needn't be the lowest by the other methods. These calculations missed their check against measurements. ωB97M-V's barriers are 13 kJ/mol (17%) off on average for molecules in water, and order 49 of 53 clearly different pairs rightly, but its differences are about as far off as the measured ones are large. Against films' etch rates it's 27 kJ/mol (30%) off for Si, Ge and their compounds, and 44 (54%) too low for metals' oxides. It orders only 24 of 35 clear pairs of films rightly, and wrongly makes nitride faster than silica in dilute HF, and Ge slower than Si in H₂O₂.", "The continuum alone hydrates a small ion too weakly, so with few waters the separate reactants lie too high, by tens of kJ/mol where there are none, and the levels above them are too low. The barrier can still be much higher, with so little water to carry a proton or hydrate the group that leaves."], "members": [{"member": "Si(OH)₃–OSi(OH)₃", "ωB97M-V": 9.7, "PBE0-D3(BJ)": 12.0, "r²SCAN-D4": 2.2, "LC-ωPBE-D3(BJ)": 20.9, "CCSD(T)": 7.6, "ωB97M-V in C-PCM": 7.6}, {"member": "Si(OH)₂F–OSi(OH)₃", "ωB97M-V": 18.4, "PBE0-D3(BJ)": 20.9, "r²SCAN-D4": 9.7, "LC-ωPBE-D3(BJ)": 30.7, "CCSD(T)": 17.6, "ωB97M-V in C-PCM": 17.7}, {"member": "SiF₃–OSi(OH)₃", "ωB97M-V": -6.4, "PBE0-D3(BJ)": 0.5, "r²SCAN-D4": -14.5, "LC-ωPBE-D3(BJ)": -0.6, "CCSD(T)": 5.4, "ωB97M-V in C-PCM": -6.9}], "agreement": {"margin": 4.0, "all methods": {"on_each_member's_sign": {"agree": 1, "disagree": 1, "too_close_to_tell": 1}, "on_each_pair's_order": {"agree": 2, "disagree": 0, "too_close_to_tell": 1}}, "PBE0-D3(BJ) against ωB97M-V": {"on_each_member's_sign": {"agree": 2, "disagree": 0, "too_close_to_tell": 1}, "on_each_pair's_order": {"agree": 3, "disagree": 0}, "mean_difference": 3.9, "mean_absolute_difference_as_percent_of_the_mean_size": 33.9, "mean_absolute_difference_in_changes_between_members_as_percent_of_their_mean_size": 18.5}, "r²SCAN-D4 against ωB97M-V": {"on_each_member's_sign": {"agree": 2, "disagree": 0, "too_close_to_tell": 1}, "on_each_pair's_order": {"agree": 3, "disagree": 0}, "mean_difference": -8.1, "mean_absolute_difference_as_percent_of_the_mean_size": 70.4, "mean_absolute_difference_in_changes_between_members_as_percent_of_their_mean_size": 4.8}, "LC-ωPBE-D3(BJ) against ωB97M-V": {"on_each_member's_sign": {"agree": 2, "disagree": 0, "too_close_to_tell": 1}, "on_each_pair's_order": {"agree": 3, "disagree": 0}, "mean_difference": 9.77, "mean_absolute_difference_as_percent_of_the_mean_size": 84.9, "mean_absolute_difference_in_changes_between_members_as_percent_of_their_mean_size": 26.2}, "CCSD(T) against ωB97M-V": {"on_each_member's_sign": {"agree": 2, "disagree": 1}, "on_each_pair's_order": {"agree": 2, "disagree": 0, "too_close_to_tell": 1}, "mean_difference": 2.97, "mean_absolute_difference_as_percent_of_the_mean_size": 42.6, "mean_absolute_difference_in_changes_between_members_as_percent_of_their_mean_size": 56.0}, "ωB97M-V in C-PCM against ωB97M-V": {"on_each_member's_sign": {"agree": 3, "disagree": 0}, "on_each_pair's_order": {"agree": 3, "disagree": 0}, "mean_difference": -1.1, "mean_absolute_difference_as_percent_of_the_mean_size": 9.6, "mean_absolute_difference_in_changes_between_members_as_percent_of_their_mean_size": 6.5}}}]}